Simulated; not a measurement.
{"series": "Ti at the Σ3 (112)[1-10] symmetric tilt boundary of bcc metals", "what_changes": "the host", "about": "These values are gathered from the members' own records, and the series may have further members that aren't given here. A pair of members is compared in the methods that have both. The methods disagree on it if two put it in opposite orders, each by more than any stated margin, and it's otherwise too close to tell if one is within that margin. Signs are counted likewise. A percentage is null where the mean size is within the margin. Agreement between methods doesn't show that they're right.", "quantities": [{"quantity": "segregation energy, in eV: the guest's lowest form at the boundary less its lowest in the bulk, so negative where it's bound", "methods_and_checks": ["r²SCAN relaxations, from a learned potential's search, with the other methods as single points on those structures, scaled to their own lattices. They're at 0 K, with one guest in a small periodic cell. In our tests on 14 cases in metals, twice the area moved the lowest segregation energy by 0.04 eV on average (6% of the mean size, and at most 0.20 eV), and the change in the work of separation by 0.05 eV on average (5% of the mean size, and at most 0.39 eV). Harder searches on other potentials found a form over 0.05 eV lower, in the bulk or at the boundary, in none of 40 random cases, and on the faces in 1 of 40. This sort missed its lab check, of segregation energies in metals. Differences between guests' enthalpies in one metal were off by 0.43 eV, or 139% of their measured size. The median of three of our higher-energy boundaries stood for a polycrystal. Ours is the lowest site's energy at 0 K, while a measurement is made hot, and averages over many sites."], "members": [{"member": "Mo", "r²SCAN": 0.13, "PBEsol": 0.15, "RPBE": 0.13}, {"member": "W", "note": "In PBEsol, at the boundary, there's no value. Another form or spin state lies over 0.05 eV below r²SCAN's lowest there, in that method.", "r²SCAN": 0.15, "RPBE": 0.17}], "agreement": {"margin": 0.05, "all methods": {"on_each_member's_sign": {"agree": 2, "disagree": 0}, "on_each_pair's_order": {"agree": 0, "disagree": 0, "too_close_to_tell": 1}}, "RPBE against r²SCAN": {"on_each_member's_sign": {"agree": 2, "disagree": 0}, "on_each_pair's_order": {"agree": 0, "disagree": 0, "too_close_to_tell": 1}, "mean_difference": 0.01, "mean_absolute_difference_as_percent_of_the_mean_size": 7.1, "mean_absolute_difference_in_changes_between_members_as_percent_of_their_mean_size": null}}}, {"quantity": "change in the ideal work of separation, in eV for each guest, when the boundary is parted into two free faces, with the guest in its lowest form on or just under either face", "methods_and_checks": ["r²SCAN relaxations, from a learned potential's search, with the other methods as single points on those structures, scaled to their own lattices. They're at 0 K, with one guest in a small periodic cell. In our tests on 14 cases in metals, twice the area moved the lowest segregation energy by 0.04 eV on average (6% of the mean size, and at most 0.20 eV), and the change in the work of separation by 0.05 eV on average (5% of the mean size, and at most 0.39 eV). Harder searches on other potentials found a form over 0.05 eV lower, in the bulk or at the boundary, in none of 40 random cases, and on the faces in 1 of 40. This sort passed its lab check, of the sign of a guest's effect on cohesion in metals. Most of those measurements are loose, and the size of the change is unchecked."], "members": [{"member": "Mo", "r²SCAN": -0.13, "PBEsol": -0.21, "RPBE": -0.13}, {"member": "W", "note": "In PBEsol, at the boundary, there's no value. Another form or spin state lies over 0.05 eV below r²SCAN's lowest there, in that method.", "r²SCAN": -0.46, "RPBE": -0.4}], "agreement": {"margin": 0.05, "all methods": {"on_each_member's_sign": {"agree": 2, "disagree": 0}, "on_each_pair's_order": {"agree": 1, "disagree": 0}}, "RPBE against r²SCAN": {"on_each_member's_sign": {"agree": 2, "disagree": 0}, "on_each_pair's_order": {"agree": 1, "disagree": 0}, "mean_difference": 0.03, "mean_absolute_difference_as_percent_of_the_mean_size": 10.2, "mean_absolute_difference_in_changes_between_members_as_percent_of_their_mean_size": 18.2}}}]}